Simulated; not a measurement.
{"material": "amorphous As₄₀Te₄₈.₆S₁₁.₄", "family": "chalcogenide glasses", "design": {"Ge": 0, "As": 40, "Sb": 0, "Si": 0, "Ga": 0, "chalcogens": {"Te": 81, "S": 19}}, "nominal_atomic_percent": {"As": 40, "Te": 48.6, "S": 11.4}, "method": "One small cell of this glass, which a learned potential quenched from the melt. r²SCAN-D3 in the DFT code relaxed the atoms without spin, in a cell whose volume the potential had set, and HSE06 was run on the result. A gap lies between a cell's highest filled and lowest empty levels at Γ. The gap without tail states leaves about four orbitals per hundred atoms out of each band. The formation energy is from the elements' crystals, with no correction. The quench is many orders of magnitude faster than any real melt's, and the glass has no hydrogen or pores, so a deposited film may be denser or lighter. This composition may crystallise or unmix when it is really melted. In tests r²SCAN-D3 lowered the potential's resting cells by 20 to 75 meV/atom, so the potential's structures are approximate.", "check_against_measurements": "None of these values has been checked against measurements.", "atoms_in_the_cell": {"As": 32, "S": 9, "Te": 39}, "shows_crystalline_order": false, "formation_energy_ev_per_atom": 0.07, "r2scan_gap_ev": 0.896, "r2scan_gap_without_tail_states_ev": 1.2, "hse06_gap_ev": 1.229, "hse06_gap_without_tail_states_ev": 1.562, "relaxation": {"converged": true, "steps": 27, "energy_change_ev": -3.596, "largest_force_left_ev_per_angstrom": 0.052}, "structure_from_the_learned_potential": {"cubic_cell_side_angstrom": 13.597, "positions_angstrom": {"As": [[11.185, 5.062, 0.501], [4.204, 7.66, 5.809], [11.899, 9.605, 3.805], [8.565, 10.516, 4.72], [0.258, 0.44, 10.586], [11.078, 2.504, 11.201], [10.189, 1.624, 1.596], [1.544, 8.95, 3.339], [6.787, 13.462, 1.202], [5.627, 9.925, 7.846], [8.018, 11.26, 1.0], [4.254, 6.789, 3.435], [12.616, 2.392, 5.911], [2.854, 12.342, 13.097], [8.11, 4.682, 9.501], [6.564, 5.059, 1.257], [9.447, 9.289, 11.8], [9.556, 8.605, 6.052], [1.474, 11.414, 2.557], [10.26, 1.179, 8.173], [8.34, 12.314, 6.522], [13.318, 4.66, 5.076], [4.928, 5.998, 11.221], [6.665, 7.098, 2.754], [11.4, 0.045, 10.813], [8.939, 11.681, 12.35], [2.02, 9.115, 11.834], [6.758, 4.315, 11.573], [2.873, 11.751, 9.248], [13.231, 6.112, 1.502], [3.135, 1.085, 2.974], [2.062, 4.702, 6.102]], "S": [[3.655, 8.777, 2.538], [10.368, 11.307, 3.625], [10.567, 7.803, 4.15], [4.538, 1.988, 1.549], [1.807, 5.768, 8.005], [10.512, 12.829, 6.971], [7.851, 5.661, 13.058], [5.861, 9.206, 5.691], [1.191, 11.223, 11.96]], "Te": [[7.862, 6.037, 4.837], [13.343, 7.689, 7.394], [4.577, 12.306, 7.359], [7.951, 0.673, 9.436], [5.59, 5.326, 6.471], [6.784, 6.803, 8.658], [7.0, 2.786, 4.077], [8.233, 1.559, 13.363], [4.503, 1.818, 5.282], [8.061, 0.301, 3.519], [6.488, 2.68, 8.299], [0.479, 12.333, 4.829], [13.269, 2.846, 9.703], [0.528, 12.612, 8.368], [0.856, 4.105, 2.753], [1.978, 9.685, 5.796], [10.404, 6.21, 10.304], [12.243, 9.327, 1.135], [3.118, 4.333, 10.228], [6.843, 8.929, 11.432], [9.932, 4.083, 2.608], [2.63, 9.074, 9.269], [11.423, 5.671, 7.794], [8.142, 10.515, 8.458], [0.747, 5.734, 12.719], [13.264, 7.925, 11.455], [9.775, 8.183, 0.616], [3.555, 2.848, 12.658], [5.914, 9.853, 0.27], [9.983, 2.801, 6.075], [12.31, 2.656, 13.56], [3.775, 0.397, 11.227], [11.33, 12.414, 13.168], [2.161, 2.176, 6.956], [1.069, 0.198, 0.751], [3.962, 12.16, 3.029], [4.199, 5.776, 0.271], [12.619, 0.906, 3.74], [11.633, 9.882, 7.215]]}}, "structure_relaxed_by_dft": {"cubic_cell_side_angstrom": 13.597, "positions_angstrom": {"As": [[11.002, 4.95, 0.291], [4.148, 7.852, 6.073], [11.945, 9.504, 3.793], [8.506, 10.17, 4.505], [0.115, 0.347, 10.419], [11.038, 2.514, 10.847], [10.158, 1.541, 1.474], [1.649, 9.374, 3.242], [6.761, 13.563, 1.251], [5.71, 9.798, 8.08], [7.819, 11.257, 0.969], [4.055, 7.085, 3.676], [12.801, 2.293, 5.387], [2.94, 12.334, 0.167], [7.99, 4.223, 9.95], [6.01, 5.29, 1.321], [9.478, 9.368, 11.817], [9.617, 8.322, 5.834], [1.636, 11.799, 2.697], [9.944, 1.044, 7.695], [8.08, 11.938, 6.242], [13.508, 4.568, 4.625], [4.585, 5.865, 11.195], [6.446, 7.183, 2.952], [11.279, 0.048, 10.553], [8.81, 11.7, 12.357], [1.681, 9.433, 12.489], [6.467, 4.313, 11.894], [2.887, 11.821, 9.837], [13.02, 6.13, 1.169], [3.479, 1.338, 3.588], [2.224, 4.114, 5.544]], "S": [[3.808, 9.1, 2.667], [10.291, 11.051, 3.475], [10.67, 7.607, 3.973], [5.055, 2.342, 2.378], [2.469, 5.433, 7.318], [10.16, 12.789, 6.427], [7.593, 5.644, 13.336], [5.888, 9.278, 5.871], [1.216, 11.651, 12.43]], "Te": [[7.537, 5.91, 4.965], [13.578, 7.757, 6.87], [4.458, 12.083, 7.778], [7.827, 0.477, 9.237], [5.173, 5.497, 6.677], [7.962, 6.697, 8.951], [6.987, 2.661, 4.21], [8.164, 1.561, 13.283], [4.733, 1.653, 5.894], [8.393, 0.295, 3.36], [6.267, 2.666, 8.733], [0.057, 12.247, 4.736], [13.111, 2.632, 9.185], [0.473, 11.998, 8.71], [0.97, 4.251, 2.234], [1.822, 9.962, 5.805], [10.593, 6.453, 9.944], [12.284, 9.412, 1.117], [2.927, 3.849, 10.675], [6.99, 8.678, 11.311], [10.107, 3.947, 2.584], [3.3, 9.274, 10.392], [11.669, 5.6, 7.584], [8.203, 10.485, 8.46], [0.233, 6.095, 12.201], [13.075, 8.593, 11.291], [9.837, 8.246, 0.606], [3.988, 2.453, 12.866], [5.662, 10.392, 13.24], [9.198, 3.013, 6.148], [12.16, 2.638, 13.226], [5.025, 13.073, 12.21], [11.282, 12.43, 12.874], [1.634, 1.741, 6.591], [1.881, 1.14, 0.512], [4.086, 12.352, 3.516], [3.983, 6.519, 0.06], [12.843, 0.975, 3.187], [11.634, 9.723, 6.958]]}}, "run_times": ["a learned potential's quench at 0.5 K/ps in LAMMPS, 4 melts to a run, 4 runs (399 to 401 atoms): 6,819 to 6,935 s each on 4 vCPUs (AMD EPYC).", "a learned potential's quench of 6 small cells in LAMMPS (80 atoms): 218 s on 4 vCPUs (AMD EPYC).", "r²SCAN-D3 relaxation, 6 runs (79 to 80 atoms): 253 to 801 s each on 16 vCPUs (Intel Xeon).", "r²SCAN-D3 single point, 6 runs (79 to 80 atoms): 22 to 59 s each on 16 vCPUs (Intel Xeon).", "HSE06 single point, 6 runs (79 to 80 atoms): 197 to 455 s each on 16 vCPUs (AMD EPYC, Intel Xeon)."]}